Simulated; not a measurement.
{"formula": "Zr3Nb3Ru10B4", "space_group": "Amm2", "property": "orbital make-up of the electronic states", "method": {"name": "r²SCAN, with Löwdin's projections of the states", "program": "our DFT code", "known_error": "In our tests on 61 crystals, our DFT code and VASP agreed within 0.05 eV on a centre and 1 point on a share nine times in ten, but another choice of orbitals often changes a share by 10 to 60% of itself, and typically moves a centre by 0.1 eV, or by 0.3 for an early metal's d and 0.7 for a metal's p."}, "notes": ["Our DFT code projects the states on free atoms' orbitals, made orthogonal by Löwdin's method, and our own script averages over energy, so counts and shares are approximate.", "A shell's centre is the mean energy of the middle 80% of its filled states, over all its element's atoms, and its marks are the means around their 10% and 90% points. Its count includes its share of the bonds, so a formally empty shell has one too.", "Energies are from the Fermi level, and states are counted down to −12 eV, or −17 for Zr 4d, Nb 4d and B 2p. A shell may have gaps between its marks, so its centre is a mean and needn't be a level. Weight in a distant band can pull a mark far out, and the centre too.", "Densities of states are of both spins, and are converged to about 5%, except beside narrow peaks and in dips. Those at the Fermi level are averaged over about 0.1 eV, so beside a steep edge they take in its tail.", "The rest of the states lies in shells that aren't named, such as most elements' outer s, or in no orbital, as between the atoms. Most metals' empty p shells aren't projected on, so their neighbours' counts and shares take in part of that weight."], "values": {"filled_shells": {"Zr 4d": {"electrons_per_atom": 2.8, "centre_eV": -2.71, "lower_mark_eV": -5.3, "upper_mark_eV": -0.8}, "Nb 4d": {"electrons_per_atom": 4.0, "centre_eV": -2.96, "lower_mark_eV": -5.0, "upper_mark_eV": -0.9}, "Ru 4d": {"electrons_per_atom": 7.2, "centre_eV": -2.89, "lower_mark_eV": -5.3, "upper_mark_eV": -1.0}, "B 2p": {"electrons_per_atom": 2.4, "centre_eV": -4.23, "lower_mark_eV": -6.0, "upper_mark_eV": -1.3}}, "states_at_the_fermi_level_per_eV_per_atom": 0.23, "mean_states_per_eV_per_atom_in_ranges_from_the_fermi_level": {"−1.5 to 0 eV": 0.76, "−0.3 to 0 eV": 0.29, "0 to 0.3 eV": 0.24, "0 to 1.5 eV": 0.51}, "shares_at_the_fermi_level_percent": {"Ru 4d": 39, "Nb 4d": 22, "Zr 4d": 12, "B 2p": 9, "the rest": 18}, "states_at_the_fermi_level_per_eV_per_atom_of_its_element": {"Zr 4d": 0.17, "Nb 4d": 0.33, "Ru 4d": 0.18, "B 2p": 0.1}}, "structure": {"cell": {"a": 3.076, "b": 13.343, "c": 13.328}, "sites": [["Zr", "2a", 0, 0, 0], ["Zr", "4d", 0, 0.1758, 0.3242], ["Nb", "2a", 0, 0, 0.648], ["Nb", "4d", 0, 0.2497, 0.0745], ["Ru", "2b", 0.5, 0, 0.326], ["Ru", "2b", 0.5, 0, 0.8204], ["Ru", "4e", 0.5, 0.1042, 0.5042], ["Ru", "4e", 0.5, 0.1058, 0.149], ["Ru", "4e", 0.5, 0.1739, 0.7173], ["Ru", "4e", 0.5, 0.1759, 0.9295], ["B", "2a", 0, 0, 0.204], ["B", "2a", 0, 0, 0.447], ["B", "4d", 0, 0.1212, 0.824]], "relaxed_in": "r²SCAN", "starting_structure": "a guess, made by putting other elements into another crystal's structure, and relaxing or resizing it with learned potentials"}, "ground_state": {"method": "r²SCAN", "program": "our DFT code", "energy_above_hull_meV_per_atom": 0, "magnetic_order": "none"}, "notes_on_the_results": {"notes": ["Within 1.5 eV of the Fermi level the density of states, per eV and atom and averaged over about 0.1 eV, is highest (1.25) at the lower end of that range. Within 1.5 eV of the Fermi level it is lowest (0.14) at +0.55 eV."]}, "run_times": {"this_property": ["Our DFT code, r²SCAN single point with density of states (20 atoms, 192 k-points, 1,029-point k-mesh for the density of states): 1.9 min on 16 vCPUs (AMD EPYC)."]}}